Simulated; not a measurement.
{"title": "Ordered monolayers of R–PO(OH)₂ (R = octyl) on bare hexagonal La₂O₃(0001)", "method": "Plane-wave PAW DFT in VASP 6.6.1, at 0 K with no vibrations. rev-vdW-DF2 relaxed the structures, and r²SCAN+rVV10, optB88-vdW and BEEF-vdW are single points on those. The three vdW-DFs use VASP's recommended PAW datasets at 500 eV, and r²SCAN+rVV10 harder ones at 600 eV. The single points have real-space projectors, a dipole correction and on a metal a finer mesh of k-points than the relaxations. Smearing is Gaussian, of 0.15 eV on a metal and otherwise 0.03, and energies are extrapolated to none. At each density, rigid molecules with extended chains were packed from random starts, the learned potential PET-MAD-S with D3 relaxed and varied the best of those, and DFT relaxed the lowest few. The free molecule is the lowest of up to four conformers, with its chain extended. A second search on the potential began from the lowest arrangements of the heads and their protons that it had found with ethyl tails.", "known_errors": "This kind of calculation missed our marks against measured monolayers, each of which was compared at its measured density, or else at the one with the lowest energy per molecule. For 33 layers the change of work function was off by 0.5 to 0.6 eV (69 to 87%, by the functional), mostly too negative, which is about as poor as guessing one value. Only 8 of those were measured from a clean face, and there rev-vdW-DF2 was off by 0.4 eV (56%). The tilts of 22 were off by 23° (109%), mostly too large. The thicknesses of 13 were off by 18%, and the densities of 18 by 19%, both mostly too small. The energies are unchecked. A second, harder search of 55 random layers found a packing over 0.1 eV lower for 3 of them, by up to 0.3 eV (16%). It moved their changes of work function, which depend strongly on the packing, by about 0.14 eV (12%) on average, and by up to 1.6 eV. Finer k-points moved 16 layers' energies by at most 0.02 eV (0.3% on average). The layer is a perfect crystal with at most three molecules in its cell, on a flat face. So small a cell can space the heads unevenly, which overstates a layer's crowding. A real layer has disordered chains, domains and pinholes, and may rebuild the face, as thiolates do on Cu, Ag and Au by binding adatoms. The search started from the stated form of the head, with acidic protons free to move, so another form may be lower. No barrier to forming the layer, or to its falling apart, was calculated. The energies leave out the entropy that a gas loses on binding, and any solvent, so they don't by themselves say which density forms. ", "face": {"name": "bare hexagonal La₂O₃(0001)", "made": "The slab was cut from the bulk crystal, with 2 layers of five planes, of which the lowest is held. Its back is bare and relaxed. It keeps the lattice constants of r²SCAN+rVV10, and was relaxed again in each layer's own cell."}, "molecule": {"formula": "C₈H₁₉O₃P", "smiles": "OP(=O)(O)CCCCCCCC", "R": "octyl"}, "equation": "R–PO(OH)₂ → RPO₃H* + H*", "notation": "* marks what is on the face, and a negative energy is downhill from the clean face and the gas. The H* is on one of the face's anions. A tilt is from the face's normal, and the thickness runs from the clean face's highest atom to each molecule's highest, both other than H, and is averaged over the cell's molecules. The change of work function is that of the vacuum level over the face, against that under the slab. It leaves out band bending.", "layers": [{"molecules_per_nm²": 4.99, "area_per_molecule_Å²": 20.0, "molecules_in_the_cell": 2, "k_points": "3×3", "energy_of_the_equation_per_molecule_eV": {"rev-vdW-DF2": -2.99, "r²SCAN+rVV10": -3.37, "optB88-vdW": -3.35}, "energy_per_area_in_rev-vdW-DF2_eV_per_nm²": -14.9, "gauche_bonds_within_the_cell's_tails": 0, "each_molecule's_bonds_to_the_face_Å": ["O–La 2.38, O–La 2.66, O–La 3.26", "O–La 2.49, O–La 2.53, O–La 2.54, O–La 2.56, O–La 2.63, O–La 2.75, O–La 2.97"], "packings_relaxed_with_the_potential": 480, "DFT's_other_packings_above_it_eV_per_molecule": [0.06, 0.15], "notes_on_the_results": {"doubts": ["Protons moved as it relaxed. In each cell the molecules have given 3 to the face, where by the equation they give 2. The values are of the relaxed structure.", "One of the face's La has moved by 1.6 Å under the layer, and the values include that change of the face."]}}, {"molecules_per_nm²": 3.74, "area_per_molecule_Å²": 26.7, "molecules_in_the_cell": 2, "k_points": "2×3", "energy_of_the_equation_per_molecule_eV": {"rev-vdW-DF2": -4.07, "r²SCAN+rVV10": -4.4, "optB88-vdW": -4.49}, "energy_per_area_in_rev-vdW-DF2_eV_per_nm²": -15.2, "gauche_bonds_within_the_cell's_tails": 0, "each_molecule's_bonds_to_the_face_Å": ["O–La 2.50, O–La 2.63, O–La 2.63, O–La 2.67, O–La 2.74, O–La 2.81, O–La 3.04", "O–La 2.50, O–La 2.53, O–La 2.72, O–La 2.77, O–La 2.77, O–La 2.83, O–La 3.09"], "packings_relaxed_with_the_potential": 480, "DFT's_other_packings_above_it_eV_per_molecule": [0.03], "notes_on_the_results": {"doubts": ["Protons moved as it relaxed. In each cell the molecules have given 4 to the face, where by the equation they give 2. The values are of the relaxed structure.", "One of the face's La has moved by 1.6 Å under the layer, and the values include that change of the face."]}}, {"molecules_per_nm²": 2.99, "area_per_molecule_Å²": 33.4, "molecules_in_the_cell": 2, "k_points": "2×3", "energy_of_the_equation_per_molecule_eV": {"rev-vdW-DF2": -4.11, "r²SCAN+rVV10": -4.51, "optB88-vdW": -4.51}, "energy_per_area_in_rev-vdW-DF2_eV_per_nm²": -12.3, "gauche_bonds_within_the_cell's_tails": 0, "each_molecule's_bonds_to_the_face_Å": ["O–La 2.47, O–La 2.53, O–La 2.65, O–La 2.73, O–La 2.82, O–La 2.89, O–La 2.92", "O–La 2.50, O–La 2.58, O–La 2.60, O–La 2.61, O–La 2.67, O–La 2.78"], "packings_relaxed_with_the_potential": 448, "DFT's_other_packings_above_it_eV_per_molecule": [0.04], "notes_on_the_results": {"doubts": ["Protons moved as it relaxed. In each cell the molecules have given 4 to the face, where by the equation they give 2. The values are of the relaxed structure.", "One of the face's La has moved by 1.2 Å under the layer, and the values include that change of the face."]}}], "between_the_densities": {"molecules_per_nm²_with_the_lowest_energy_per_molecule": {"rev-vdW-DF2": 2.99, "r²SCAN+rVV10": 2.99, "optB88-vdW": 2.99, "BEEF-vdW": 3.74}, "one_density_is_within_0.05_eV_of_the_lowest_in_every_method": false, "energy_of_each_added_molecule_eV": {"from 2.99 to 3.74 per nm²": {"rev-vdW-DF2": -3.9, "r²SCAN+rVV10": -4.0, "optB88-vdW": -4.4, "BEEF-vdW": -4.0}}, "note": "An added molecule's energy is a small difference between two layers, which magnifies their errors several times."}, "structure_of_one_layer": {"molecules_per_nm²": 3.74, "cell_Å": [[-7.857, 0.0, 0.0], [0.0, -6.805, 0.0], [0.0, 0.0, 42.0]], "atoms_Å": ["O -3.93 -2.27 1.00 held", "La -5.89 -1.14 1.60 held", "O -1.97 -3.40 3.11 held", "La -3.93 -2.27 4.59 held", "O -5.90 -1.14 5.24 held", "O -3.95 -2.28 7.05", "La -5.88 -1.12 7.73", "O -0.13 -0.28 9.18", "La -4.09 -2.25 12.26", "O -5.39 -0.67 10.91", "O -0.00 -2.27 1.00 held", "La -1.97 -1.14 1.60 held", "O -5.90 -3.40 3.11 held", "La -0.00 -2.27 4.59 held", "O -1.97 -1.14 5.24 held", "O 0.01 -2.27 7.03", "La -2.02 -1.14 7.70", "O -3.64 0.18 9.06", "La -0.13 -2.60 10.66", "O -2.03 -1.24 11.43", "O -1.97 -5.67 1.00 held", "La -3.93 -4.54 1.60 held", "O -0.00 0.00 3.11 held", "La -1.97 -5.67 4.59 held", "O -3.93 -4.54 5.24 held", "O -1.95 -5.66 6.98", "La -3.93 -4.56 7.71", "O -6.12 -3.25 9.08", "La -2.33 -5.54 10.73", "O -4.50 -4.19 11.02", "O -5.89 -5.67 1.00 held", "La -0.00 -4.54 1.60 held", "O -3.93 0.00 3.11 held", "La -5.90 -5.67 4.59 held", "O -0.00 -4.54 5.24 held", "O -5.89 -5.67 7.06", "La -0.02 -4.54 7.66", "O -1.78 -3.53 9.24", "La -6.02 -5.53 12.29", "O 0.04 -4.97 10.96", "O -10.04 -3.93 12.95", "P -10.96 -4.90 13.75", "O -12.32 -4.19 14.00", "O -11.21 -6.19 12.92", "C -10.21 -5.39 15.32", "C -10.89 -6.64 15.89", "C -10.38 -7.04 17.27", "C -10.96 -8.39 17.73", "C -10.46 -8.82 19.11", "C -11.00 -10.18 19.54", "C -10.52 -10.61 20.93", "C -11.08 -11.97 21.36", "H -4.74 -0.34 10.19", "H -10.29 -4.54 16.02", "H -9.14 -5.58 15.13", "H -10.73 -7.48 15.19", "H -11.99 -6.50 15.93", "H -10.64 -6.26 18.01", "H -9.28 -7.10 17.27", "H -10.69 -9.16 16.99", "H -12.06 -8.33 17.73", "H -9.36 -8.84 19.11", "H -10.76 -8.06 19.86", "H -12.11 -10.17 19.52", "H -10.69 -10.95 18.80", "H -10.82 -9.84 21.67", "H -9.42 -10.64 20.95", "H -10.73 -12.26 22.36", "H -10.77 -12.76 20.66", "H -12.18 -11.95 21.38", "O -7.84 -0.62 13.03", "P -6.91 -1.64 13.72", "O -6.72 -2.90 12.79", "O -5.53 -0.99 13.92", "C -7.61 -2.19 15.29", "C -6.89 -3.39 15.89", "C -7.36 -3.77 17.29", "C -6.71 -5.07 17.78", "C -7.17 -5.51 19.16", "C -6.56 -6.84 19.60", "C -7.02 -7.30 20.99", "C -6.39 -8.62 21.43", "H -1.51 -0.95 12.23", "H -8.68 -2.41 15.11", "H -7.57 -1.31 15.97", "H -5.80 -3.21 15.90", "H -7.03 -4.26 15.22", "H -8.46 -3.88 17.31", "H -7.12 -2.95 18.00", "H -5.61 -4.96 17.77", "H -6.93 -5.88 17.04", "H -6.92 -4.73 19.90", "H -8.28 -5.60 19.17", "H -6.82 -7.63 18.86", "H -5.46 -6.76 19.59", "H -8.13 -7.39 20.99", "H -6.78 -6.51 21.73", "H -6.75 -8.94 22.42", "H -5.29 -8.53 21.48", "H -6.63 -9.42 20.71", "H 0.15 -6.43 9.88", "H -5.52 -3.61 9.82"]}, "run_times": ["rev-vdW-DF2 relaxation of a molecule in VASP, with the learned potential PET-MAD-S choosing the steps, 4 runs (31 atoms): 406 to 775 s each on 32 vCPUs (AMD EPYC).", "single points of a molecule in VASP, in rev-vdW-DF2, optB88-vdW, BEEF-vdW (31 atoms): 419 s on 32 vCPUs (AMD EPYC).", "single points of a molecule in VASP, in r²SCAN+rVV10 (31 atoms): 472 s on 32 vCPUs (AMD EPYC).", "search over packings with the learned potential PET-MAD-S and D3, 33 runs (56 to 112 atoms): 619 to 2,159 s each on 32 vCPUs (AMD EPYC, Intel Xeon).", "rev-vdW-DF2 relaxation in VASP, with the learned potential PET-MAD-S choosing the steps, 7 runs (92 to 112 atoms): 631 to 2,362 s each on 32 vCPUs (AMD EPYC, Intel Xeon).", "rev-vdW-DF2 relaxation in VASP, with the learned potential PET-MAD-S choosing the steps, 6 runs (30 to 50 atoms): 611 to 5,021 s each on 16 vCPUs (AMD EPYC).", "single points in VASP, in rev-vdW-DF2, optB88-vdW, BEEF-vdW, 3 runs (92 to 112 atoms): 875 to 1,416 s each on 32 vCPUs (AMD EPYC, Intel Xeon).", "single points in VASP, in r²SCAN+rVV10, 6 runs (30 to 112 atoms): 899 to 3,045 s each on 32 vCPUs (AMD EPYC, Intel Xeon).", "single points in VASP, in rev-vdW-DF2, with spin, 3 runs (92 to 112 atoms): 680 to 1,091 s each on 32 vCPUs (AMD EPYC, Intel Xeon).", "single points in VASP, in rev-vdW-DF2, optB88-vdW, BEEF-vdW, 3 runs (30 to 50 atoms): 1,137 to 2,136 s each on 16 vCPUs (AMD EPYC, Intel Xeon)."]}